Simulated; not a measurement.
{"material": "P6₃/mmc Ti₂AlN(0001) on R-3c NaNO₃(0001)", "family": "metals on semiconductors and insulators", "design": {"substrate": "NaNO3", "film": "Ti2AlN", "fit": 1}, "method": "One abrupt interface between two stoichiometric slabs in vacuum, at 0 K, with the film strained to the substrate. Indices are on the axes of each space group's standard setting. Each crystal was relaxed beforehand in r²SCAN+rVV10 in VASP. The learned potential PET-MAD ranked its faces and endings, and with D3 chose the arrangement, and but for magnetic metals and some other magnets set the film's thinning and inner displacements and each slab's far face, which DFT holds as they are. r²SCAN+rVV10 in our DFT code (PAW, 480 eV, dipole correction) relaxed up to 6 Å on each side of the interface, and the same atoms of each slab alone, for up to three pairs of endings. The values are those of the pair with the highest work of separation less the cost of its two cuts, which is the potential's less what the bare slabs gain in DFT. Band edges are those of the unstrained bulk crystals in HSE06, plus any spin–orbit shift from r²SCAN in VASP, lined up by the atoms' potentials in each slab's middle, and followed to the interface along any field there.", "check_against_measurements": {"summary": "The barriers were compared with published measurements on 249 pairs, whatever face was measured and with a pair's two barriers related by its measured gap, and were 0.45 eV off for electrons and 0.53 for holes (root mean square), with the largest misses on wide gaps. Their differences between two substrates under one metal beat predicting none, though for electrons only narrowly without the gaps of over 5 eV, but those between two metals on one substrate didn't: they were 0.44 eV off against 0.38, though 70% of those measured at 0.2 eV or more had the right sign. The works were compared with those of 62 pairs, mostly from liquid drops on ceramics or glass and then raised by 28% (the median by which the solid metals' calculated surface energies exceed their liquids' measured surface tensions), and were 0.76 J/m² too high on average, most of all on nitrides, SiC and diamond, and their differences were worse than predicting none (1.04 against 0.54 J/m²). The dipole is unchecked. Where two metals' barriers were calculated to differ by 0.65 eV or more, the measured difference was typically a third of that, so a ranking of metals is the calculation's, and may not hold in real contacts. The 25 electron barriers that were calculated at 0.6 eV or less, with 1.5 eV or more for holes, were 0.5 eV too low on average. About a fifth of the library was added after this comparison: most of its magnets, ordered alloys and semimetals, every crystal of over 24 atoms, and those with Pr, Nd or a noble gas. Eleven electron barriers with those metals, seven of them Cr's, were then 0.77 eV off, or 0.43 without Cr on BN, which was 2.2 eV too low. Three more were stopped unfinished.", "properties": {"electron barrier": {"bar": "missed, with an error in a change of substrate of 0.63 eV, against a bar of 0.40 and 1.31 for predicting no change", "least_change_taken_as_resolved": "0.65 eV"}, "hole barrier": {"bar": "missed, with an error in a change of substrate of 0.80 eV, against a bar of 0.40 and 1.71 for predicting no change", "least_change_taken_as_resolved": "0.8 eV"}}, "failed": {"a barrier's change between two metals on one substrate": "an error of 0.44 eV, against a bar of 0.40 and 0.38 for predicting no change", "work of separation": "an error in a change of 1.04 J/m², against a bar of 0.45 and 0.54 for predicting no change"}}, "known_limit": "Against measurements of liquid metals on crystals with a gap, this method's works of separation did worse than predicting no change. They are those of ideal, clean faces, and can be many times the measured ones, above all on diamond, SiC and nitrides. Our DFT code often warns that a k-mesh, which is shifted off Γ, lacks the crystal's symmetry. For 107 bulk crystals with that warning, the HSE06 gaps were within 0.1 eV of VASP's. Its effect on the slabs is untested.", "warnings": ["Nothing tests how far the two crystals would react in time, or whether this interface could be grown. Other faces, endings or oxygen contents can give very different values."], "caution": "Some of these results are doubtful; see the notes after them.", "substrate": {"formula": "NaNO3", "space_group": "R-3c", "lattice_lengths_A": [5.034, 5.034, 15.959], "face": "(0001)", "cells_in_the_ending": 2, "outer_planes_before_relaxing": "NO₃, Na₂ at 1.3 Å, N₂O₆ at 2.7 Å", "on_the_relaxed_bare_face": "each element's outermost atom lies at a depth of 0.0 Å for O, 0.1 Å for N and 1.1 Å for Na", "hse06_gap_eV": 5.13, "r2scan_rvv10_gap_without_spin_orbit_coupling_eV": 3.61, "spin_orbit_coupling_included": false, "bare_ionisation_energy_eV": 8.17, "bare_electron_affinity_eV": 3.04}, "film": {"formula": "Ti2AlN", "space_group": "P6_3/mmc", "lattice_lengths_A": [2.975, 2.975, 13.605], "face": "(0001)", "cells_in_the_ending": 1, "outer_planes_before_relaxing": "Ti, N at 1.2 Å, Ti at 2.3 Å", "on_the_relaxed_bare_face": "each element's outermost atom lies at a depth of 0.0 Å for Ti, 1.2 Å for N and 4.6 Å for Al", "note": "The lattice lengths are the unstrained crystal's, and the bare levels the strained film's.", "bare_work_function_eV": 4.91}, "fit": "6 cells of Ti₂AlN(0001) on 2 of NaNO₃(0001), with [1-100] along [11-20], in 43.9 Å² and 118 atoms; the film is strained by −2.3% and −2.3% in the plane and +1.4% along its normal", "values": {"electron_barrier_eV": 0.61, "hole_barrier_eV": 4.53, "work_of_separation_J_per_m2": 6.95, "shortest_distance_across_A": 1.92, "interface_dipole_eV": 1.27}, "standard_errors": {}, "definitions": {"electron_barrier_eV": "The substrate's conduction edge less the Fermi level.", "hole_barrier_eV": "The Fermi level less the substrate's valence edge.", "work_of_separation_J_per_m2": "The energy to part the interface into two relaxed slabs, with the film still strained.", "shortest_distance_across_A": "The shortest distance between an atom of the substrate and one of the film.", "interface_dipole_eV": "How far joining raises the film's levels against the substrate's, from where a common vacuum level puts them."}, "search": ["the learned potential PET-MAD, with D3's dispersion, relaxed 32 placings of 2 pairs of endings, and has a work of separation of 7.49 J/m² for this one", "NaNO₃(0001) is made neutral by a partly filled outer plane, and ends, before relaxing and in 2 cells of its face, in NO₃, Na₂ at 1.3 Å, N₂O₆ at 2.7 Å", "Ti₂AlN ends, before relaxing and in one cell of its face, in Ti, N at 1.2 Å, Ti at 2.3 Å"], "other_endings": [], "bonding": "shortest distance across 1.92 Å (Ti–N, the film's atom first); contacts within 1.17 times their covalent radii and 0.7 Å of both atoms' shortest: Ti–N 6.8 per nm² at 1.92–1.96 Å, Ti–O 20.5 per nm² at 1.96–2.04 Å", "structure": {"cell_A": [[-2.517, 4.36, 0.0], [-7.552, -4.36, 0.0], [0.0, 0.0, 44.8]], "symbols": "N O O O Na Na N O O O N O O O Na Na N O O O N O O O Na Na N O O O N O O O Na Na N O O O N O O O Na Na N O O O N O O O Na Na N O O O N O O O Na Na N O O O Al Ti N Ti Al Ti N Ti Al Ti N Ti Al Ti N Ti Al Ti N Ti Al Ti N Ti Al Ti N Ti Al Ti N Ti Al Ti N Ti Al Ti N Ti Al Ti N Ti Al Ti N Ti", "substrate_atoms": 70, "positions_from_the_learned_potential_A": [[-7.54, 1.29, 6.74], [-7.87, 0.08, 6.71], [-6.34, 1.61, 6.67], [-5.92, -2.2, 6.87], [-5.25, -0.16, 7.75], [-7.33, -4.16, 7.95], [-7.57, -1.44, 9.4], [-6.96, -0.35, 9.42], [-8.81, -1.46, 9.23], [-6.95, -2.51, 9.53], [-2.52, -1.42, 9.07], [-1.89, -0.34, 8.9], [-3.75, -1.39, 9.26], [-4.42, 1.85, 9.06], [-2.55, 1.4, 10.52], [-4.98, -2.84, 10.7], [-5.0, 0.01, 12.0], [-5.65, -1.06, 12.05], [-3.75, -0.01, 11.96], [-5.61, 1.1, 11.98], [-0.03, -0.01, 11.95], [-3.17, 3.27, 11.88], [-8.85, 0.0, 11.98], [-0.67, 1.07, 11.99], [-2.52, -1.45, 13.35], [-7.55, -1.45, 13.35], [-5.03, -2.91, 14.68], [-4.41, -1.82, 14.68], [-6.29, -2.91, 14.68], [-6.92, 0.36, 14.68], [-2.52, 1.45, 14.68], [-1.89, 2.54, 14.68], [-3.78, 1.45, 14.68], [-1.89, 0.36, 14.68], [-0.0, -0.0, 16.01], [-5.03, -0.0, 16.01], [-2.52, -1.45, 17.34], [-5.66, 1.82, 17.34], [-3.78, 2.91, 17.34], [-3.15, -0.36, 17.34], [-7.55, -1.45, 17.34], [-8.18, -2.54, 17.34], [-6.29, -1.45, 17.34], [-8.18, -0.36, 17.34], [-2.52, 1.45, 18.67], [-5.03, -2.91, 18.67], [-5.01, 0.0, 20.13], [-4.29, 1.02, 20.18], [-6.26, 0.11, 20.12], [-4.48, -1.13, 20.13], [-0.0, 0.0, 20.07], [-6.86, -3.32, 20.08], [-1.25, 0.08, 20.08], [-1.96, 3.24, 20.07], [-7.56, -1.45, 21.24], [-2.5, -1.43, 21.31], [-2.47, 1.42, 22.82], [-2.9, 0.25, 22.95], [-1.23, 1.61, 22.77], [-3.26, 2.38, 22.77], [-5.02, -2.81, 22.84], [-7.82, 0.34, 22.74], [-6.34, 1.91, 23.0], [-5.92, -1.94, 22.82], [-9.89, -0.03, 23.67], [-5.13, 0.09, 23.68], [-1.73, 2.79, 25.6], [-6.67, -0.1, 25.6], [-4.22, 1.24, 25.6], [-6.72, -3.0, 25.57], [-1.71, -0.1, 38.13], [-3.38, -0.11, 35.88], [-2.55, 1.34, 34.69], [-1.71, -0.11, 33.51], [-3.38, -0.11, 31.28], [-1.7, -0.11, 29.05], [-2.56, 1.34, 27.87], [-3.41, -0.08, 26.73], [-4.22, -1.56, 38.13], [-5.9, -1.56, 35.88], [-5.06, -0.11, 34.69], [-4.22, -1.56, 33.51], [-5.9, -1.57, 31.28], [-4.23, -1.56, 29.06], [-5.06, -0.1, 27.9], [-5.94, -1.57, 26.68], [-4.22, 1.35, 38.13], [-5.9, 1.34, 35.88], [-5.06, 2.8, 34.69], [-4.22, 1.34, 33.51], [-5.9, 1.34, 31.28], [-4.23, 1.35, 29.08], [-5.06, 2.8, 27.92], [-5.88, 1.32, 26.7], [-6.74, -3.01, 38.13], [-0.87, 1.34, 35.88], [-7.58, -1.56, 34.69], [-6.74, -3.02, 33.51], [-0.86, 1.34, 31.28], [-6.74, -3.03, 29.05], [-7.57, -1.58, 27.86], [-0.85, 1.42, 26.62], [-6.74, -0.1, 38.13], [-8.42, -0.11, 35.88], [-7.58, 1.34, 34.69], [-6.74, -0.11, 33.51], [-8.42, -0.11, 31.28], [-6.74, -0.11, 29.06], [-7.58, 1.33, 27.89], [-8.44, -0.14, 26.56], [-1.71, 2.8, 38.13], [-3.38, 2.8, 35.88], [-2.55, 4.25, 34.69], [-1.71, 2.8, 33.51], [-3.38, 2.79, 31.28], [-1.7, 2.79, 29.05], [-2.53, 4.24, 27.86], [-3.35, 2.75, 26.62]], "relaxed_positions_A": [[-7.54, 1.29, 6.74], [-7.87, 0.08, 6.71], [-6.34, 1.61, 6.67], [-5.92, -2.2, 6.87], [-5.25, -0.16, 7.75], [-7.33, -4.16, 7.95], [-7.57, -1.44, 9.4], [-6.96, -0.35, 9.42], [-8.81, -1.46, 9.23], [-6.95, -2.51, 9.53], [-2.52, -1.42, 9.07], [-1.89, -0.34, 8.9], [-3.75, -1.39, 9.26], [-4.42, 1.85, 9.06], [-2.55, 1.4, 10.52], [-4.98, -2.84, 10.7], [-5.0, 0.01, 12.0], [-5.65, -1.06, 12.05], [-3.75, -0.01, 11.96], [-5.61, 1.1, 11.98], [-0.03, -0.01, 11.95], [-3.17, 3.27, 11.88], [-8.85, 0.0, 11.98], [-0.67, 1.07, 11.99], [-2.52, -1.45, 13.35], [-7.55, -1.45, 13.35], [-5.03, -2.91, 14.68], [-4.41, -1.82, 14.68], [-6.29, -2.91, 14.68], [-6.92, 0.36, 14.68], [-2.52, 1.45, 14.68], [-1.89, 2.54, 14.68], [-3.78, 1.45, 14.68], [-1.89, 0.36, 14.68], [0.0, 0.0, 16.01], [-5.03, 0.0, 16.01], [-2.52, -1.45, 17.34], [-5.66, 1.82, 17.34], [-3.78, 2.91, 17.34], [-3.15, -0.36, 17.34], [-7.55, -1.45, 17.34], [-8.18, -2.54, 17.34], [-6.29, -1.45, 17.34], [-8.18, -0.36, 17.34], [-2.52, 1.45, 18.67], [-5.03, -2.91, 18.67], [-5.02, 0.01, 20.04], [-4.36, 1.07, 20.05], [-6.27, 0.05, 20.04], [-4.43, -1.1, 20.04], [0.0, 0.01, 19.99], [-6.91, -3.28, 20.0], [-1.25, 0.02, 19.99], [-1.9, 3.28, 19.99], [-7.56, -1.45, 21.3], [-2.49, -1.42, 21.34], [-2.49, 1.44, 22.69], [-3.06, 0.33, 22.76], [-1.24, 1.5, 22.68], [-3.16, 2.49, 22.65], [-5.01, -2.83, 22.71], [-7.98, 0.36, 22.64], [-6.3, 1.72, 22.8], [-5.79, -1.86, 22.72], [-9.91, -0.01, 23.82], [-5.11, 0.06, 23.86], [-1.74, 2.77, 25.64], [-6.68, -0.11, 25.66], [-4.24, 1.24, 25.67], [-6.72, -3.01, 25.64], [-1.71, -0.12, 38.24], [-3.39, -0.12, 35.99], [-2.55, 1.33, 34.81], [-1.71, -0.12, 33.62], [-3.39, -0.13, 31.39], [-1.7, -0.12, 29.13], [-2.56, 1.34, 27.96], [-3.42, -0.1, 26.83], [-4.23, -1.57, 38.24], [-5.91, -1.58, 35.99], [-5.07, -0.12, 34.81], [-4.23, -1.58, 33.62], [-5.91, -1.58, 31.39], [-4.24, -1.58, 29.16], [-5.07, -0.11, 27.98], [-5.95, -1.59, 26.75], [-4.23, 1.34, 38.24], [-5.91, 1.33, 35.99], [-5.07, 2.78, 34.81], [-4.23, 1.33, 33.62], [-5.91, 1.33, 31.39], [-4.23, 1.34, 29.16], [-5.06, 2.78, 27.98], [-5.9, 1.32, 26.75], [-6.75, -3.02, 38.24], [-0.87, 1.33, 35.99], [-7.59, -1.58, 34.81], [-6.75, -3.03, 33.62], [-0.87, 1.33, 31.39], [-6.75, -3.04, 29.13], [-7.58, -1.58, 27.95], [-0.86, 1.4, 26.7], [-6.75, -0.12, 38.24], [-8.43, -0.12, 35.99], [-7.59, 1.33, 34.81], [-6.75, -0.12, 33.62], [-8.42, -0.13, 31.39], [-6.75, -0.12, 29.14], [-7.59, 1.32, 27.95], [-8.45, -0.14, 26.66], [-1.71, 2.79, 38.24], [-3.39, 2.78, 35.99], [-2.55, 4.24, 34.81], [-1.71, 2.78, 33.62], [-3.39, 2.78, 31.39], [-1.71, 2.78, 29.14], [-2.55, 4.23, 27.93], [-3.35, 2.73, 26.68]], "largest_force_eV_per_A": 0.025}, "notes_on_the_results": {"warnings": ["NaNO₃'s bare levels, and so the dipole, are those of its partly filled plane, and may be far from a real surface's. So may the line-up, where the crystals hardly bond.", "The joined cell has rearranged, moving an atom of O in NaNO₃ by 3.4 Å, and another search could end elsewhere.", "The crystals have begun to react or mix, and the values include that. These atoms have lost at least half of their shortest bonds to their own crystal, and are bonded to the other: 1 N of NaNO₃ (from O to Ti) and 3 O of NaNO₃ (from N to Ti)."]}, "run_times": ["structure search with the learned potential PET-MAD and D3 (118 atoms): 591 s on 16 vCPUs (AMD EPYC).", "r²SCAN+rVV10 potentials and edges of a bulk crystal in our DFT code (10 atoms): 6 s on 16 vCPUs (AMD EPYC).", "HSE06 band edges of a bulk crystal in our DFT code (10 atoms): 7 s on 16 vCPUs (AMD EPYC).", "r²SCAN+rVV10 relaxation of a slab in our DFT code, 3 runs (48 to 118 atoms): 61 to 238 s each on 16 vCPUs (AMD EPYC).", "r²SCAN+rVV10 single point of a slab in our DFT code, 3 runs (48 to 118 atoms): 29 to 153 s each on 16 vCPUs (AMD EPYC)."]}